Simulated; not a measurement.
{"title": "Ordered monolayers of R–SiMe₂(NMe₂) (R = butyl) on hydroxylated rutile SnO₂(110), with 4.7 terminal OH and 4.7 bridging OH per nm²", "method": "Plane-wave PAW DFT in VASP 6.6.1, at 0 K with no vibrations. rev-vdW-DF2 relaxed the structures, and r²SCAN+rVV10, optB88-vdW and BEEF-vdW are single points on those. The three vdW-DFs use VASP's recommended PAW datasets at 500 eV, and r²SCAN+rVV10 harder ones at 600 eV. The single points have real-space projectors, a dipole correction and on a metal a finer mesh of k-points than the relaxations. Smearing is Gaussian, of 0.15 eV on a metal and otherwise 0.03, and energies are extrapolated to none. At each density, rigid molecules with extended chains were packed from random starts, the learned potential PET-MAD-S with D3 relaxed and varied the best of those, and DFT relaxed the lowest few. The free molecule is the lowest of up to four conformers, with its chain extended.", "known_errors": "This kind of calculation missed our marks against measured monolayers, each of which was compared at its measured density, or else at the one with the lowest energy per molecule. For 33 layers the change of work function was off by 0.5 to 0.6 eV (69 to 87%, by the functional), mostly too negative, which is about as poor as guessing one value. Only 8 of those were measured from a clean face, and there rev-vdW-DF2 was off by 0.4 eV (56%). The tilts of 22 were off by 23° (109%), mostly too large. The thicknesses of 13 were off by 18%, and the densities of 18 by 19%, both mostly too small. The energies are unchecked. A second, harder search of 55 random layers found a packing over 0.1 eV lower for 3 of them, by up to 0.3 eV (16%). It moved their changes of work function, which depend strongly on the packing, by about 0.14 eV (12%) on average, and by up to 1.6 eV. Finer k-points moved 16 layers' energies by at most 0.02 eV (0.3% on average). The layer is a perfect crystal with at most three molecules in its cell, on a flat face. So small a cell can space the heads unevenly, which overstates a layer's crowding. A real layer has disordered chains, domains and pinholes, and may rebuild the face, as thiolates do on Cu, Ag and Au by binding adatoms. The search started from the stated form of the head, with acidic protons free to move, so another form may be lower. No barrier to forming the layer, or to its falling apart, was calculated. The energies leave out the entropy that a gas loses on binding, and any solvent, so they don't by themselves say which density forms. ", "face": {"name": "hydroxylated rutile SnO₂(110), with 4.7 terminal OH and 4.7 bridging OH per nm²", "made": "The slab was cut from the bulk crystal, with 4 trilayers, of which the lowest 2 are held. Water was split on it, at places that were sought with the learned potential PET-MAD and ranked in r²SCAN+rVV10. Its back has the same ending, which is held too. It keeps the lattice constants of r²SCAN+rVV10, and was relaxed again in each layer's own cell.", "caveat": "Binding on this face changes with the number of layers. On the bare slab, split water is bound about 0.1 eV (6%) more weakly than with five or six."}, "molecule": {"formula": "C₈H₂₁NSi", "smiles": "CN(C)[Si](C)(C)CCCC", "R": "butyl"}, "equation": "O–H* + R–SiMe₂(NMe₂) → O–SiMe₂R* + HNMe₂", "notation": "* marks what is on the face, and a negative energy is downhill from the clean face and the gas. A tilt is from the face's normal, and the thickness runs from the clean face's highest atom to each molecule's highest, both other than H, and is averaged over the cell's molecules. The change of work function is that of the vacuum level over the face, against that under the slab. It leaves out band bending.", "layers": [{"molecules_per_nm²": 3.11, "area_per_molecule_Å²": 32.2, "molecules_in_the_cell": 2, "k_points": "2×3", "energy_of_the_equation_per_molecule_eV": {"rev-vdW-DF2": -0.53, "r²SCAN+rVV10": -0.66, "optB88-vdW": -0.79, "BEEF-vdW": -0.28}, "energy_per_area_in_rev-vdW-DF2_eV_per_nm²": -1.6, "change_of_work_function_eV": {"rev-vdW-DF2": -0.42, "r²SCAN+rVV10": -0.38, "optB88-vdW": -0.41, "BEEF-vdW": -0.4}, "tilt_of_each_tail_degrees": [23, 19], "thickness_Å": 6.2, "gauche_bonds_within_the_cell's_tails": 0, "each_molecule's_bonds_to_the_face_Å": ["Si–O 1.69", "Si–O 1.75"], "packings_relaxed_with_the_potential": 80, "DFT's_other_packings_above_it_eV_per_molecule": [0.02, 0.15]}, {"molecules_per_nm²": 2.33, "area_per_molecule_Å²": 42.9, "molecules_in_the_cell": 1, "k_points": "3×3", "energy_of_the_equation_per_molecule_eV": {"rev-vdW-DF2": -0.91, "r²SCAN+rVV10": -0.98, "optB88-vdW": -1.15, "BEEF-vdW": -0.85}, "energy_per_area_in_rev-vdW-DF2_eV_per_nm²": -2.1, "change_of_work_function_eV": {"rev-vdW-DF2": -0.18, "r²SCAN+rVV10": -0.15, "optB88-vdW": -0.18, "BEEF-vdW": -0.17}, "tilt_of_each_tail_degrees": [40], "thickness_Å": 5.4, "gauche_bonds_within_the_cell's_tails": 0, "each_molecule's_bonds_to_the_face_Å": ["Si–O 1.69"], "packings_relaxed_with_the_potential": 80, "DFT's_other_packings_above_it_eV_per_molecule": [0.04, 0.08]}], "between_the_densities": {"molecules_per_nm²_with_the_lowest_energy_per_molecule": {"rev-vdW-DF2": 2.33, "r²SCAN+rVV10": 2.33, "optB88-vdW": 2.33, "BEEF-vdW": 2.33}, "one_density_is_within_0.05_eV_of_the_lowest_in_every_method": true, "energy_of_each_added_molecule_eV": {"from 2.33 to 3.11 per nm²": {"rev-vdW-DF2": 0.6, "r²SCAN+rVV10": 0.3, "optB88-vdW": 0.3, "BEEF-vdW": 1.4}}, "note": "An added molecule's energy is a small difference between two layers, which magnifies their errors several times."}, "structure_of_one_layer": {"molecules_per_nm²": 2.33, "cell_Å": [[-6.466, 3.666, 0.0], [-5.242, -3.666, 0.0], [0.0, 0.0, 42.0]], "atoms_Å": ["O -8.79 1.29 1.44 held", "H -8.26 1.98 1.00 held", "O -4.61 1.01 2.10 held", "H -5.14 1.76 1.69 held", "O -4.66 -1.71 3.24 held", "Sn -3.21 1.79 3.46 held", "Sn -9.05 1.78 3.39 held", "O -9.61 -0.20 3.63 held", "O -7.07 -1.06 4.74 held", "O -2.67 -1.76 5.45 held", "Sn -7.16 -0.93 6.80 held", "O -9.22 -0.77 6.71 held", "O -2.48 0.76 6.85 held", "Sn -7.77 2.74 6.74 held", "O -9.05 1.78 8.05 held", "O -7.23 -0.84 8.88", "Sn -8.50 -1.81 10.21", "O -2.08 0.18 10.05", "O -9.68 -0.12 10.24", "Sn -2.64 -1.80 10.13", "O -7.12 -0.98 11.52", "O -2.75 -1.64 12.21", "O -6.65 1.15 13.36", "Sn -7.24 -0.83 13.58", "Sn -3.98 -2.67 13.51", "O -2.53 0.83 13.80", "O -9.04 1.75 14.89", "H -8.49 0.94 15.27", "O -7.67 -0.35 15.53", "H -8.36 -1.01 15.82", "O -6.17 3.13 1.44 held", "H -10.88 0.14 1.00 held", "O -7.24 -0.82 2.10 held", "H -7.76 -0.08 1.69 held", "O -2.04 0.12 3.24 held", "Sn -5.83 -0.04 3.46 held", "Sn -6.43 3.61 3.39 held", "O -6.99 1.63 3.63 held", "O -4.45 0.78 4.74 held", "O -5.29 -3.59 5.45 held", "Sn -4.54 0.90 6.80 held", "O -6.59 1.06 6.71 held", "O -5.10 -1.07 6.85 held", "Sn -10.39 0.91 6.74 held", "O -6.43 3.61 8.05 held", "O -4.60 1.00 8.87", "Sn -5.87 0.02 10.19", "O -4.70 -1.66 10.05", "O -7.05 1.71 10.25", "Sn -5.27 -3.63 10.13", "O -4.50 0.83 11.53", "O -5.39 -3.46 12.22", "O -9.30 -0.70 13.26", "Sn -4.60 1.00 13.63", "Sn -1.36 -0.84 13.53", "O -5.16 -1.00 13.81", "O -6.42 3.61 14.90", "H -5.86 2.86 15.32", "O -4.79 1.57 15.60", "Si -4.92 0.96 17.17", "C -3.44 1.60 18.15", "C -4.89 -0.91 17.25", "C -6.49 1.72 17.87", "C -6.91 1.25 19.27", "C -8.31 1.72 19.66", "C -8.78 1.19 21.01", "H -2.48 1.20 17.77", "H -3.38 2.70 18.15", "H -3.53 1.28 19.20", "H -4.97 -1.24 18.30", "H -3.93 -1.29 16.85", "H -5.71 -1.36 16.68", "H -6.39 2.82 17.86", "H -7.31 1.48 17.16", "H -6.18 1.60 20.03", "H -6.88 0.14 19.32", "H -8.33 2.82 19.65", "H -9.02 1.40 18.87", "H -8.11 1.51 21.82", "H -8.80 0.09 21.02", "H -9.79 1.55 21.26"]}, "run_times": ["rev-vdW-DF2 relaxation of a molecule in VASP, with the learned potential PET-MAD-S choosing the steps, 4 runs (31 atoms): 263 to 441 s each on 32 vCPUs (AMD EPYC, Intel Xeon).", "single points of a molecule in VASP, in rev-vdW-DF2, optB88-vdW, BEEF-vdW (31 atoms): 317 s on 32 vCPUs (AMD EPYC).", "single points of a molecule in VASP, in r²SCAN+rVV10 (31 atoms): 409 s on 32 vCPUs (AMD EPYC).", "rev-vdW-DF2 relaxation of a molecule in VASP, with the learned potential PET-MAD-S choosing the steps (10 atoms): 458 s on 8 vCPUs (AMD EPYC).", "single points of a molecule in VASP, in rev-vdW-DF2, optB88-vdW, BEEF-vdW (10 atoms): 708 s on 8 vCPUs (AMD EPYC).", "single points of a molecule in VASP, in r²SCAN+rVV10 (10 atoms): 599 s on 8 vCPUs (AMD EPYC).", "search over packings with the learned potential PET-MAD-S and D3 (132 atoms): 901 s on 32 vCPUs (AMD EPYC).", "rev-vdW-DF2 relaxation in VASP, with the learned potential PET-MAD-S choosing the steps, 12 runs (60 to 132 atoms): 330 to 2,432 s each on 32 vCPUs (AMD EPYC, Intel Xeon).", "single points in VASP, in rev-vdW-DF2, optB88-vdW, BEEF-vdW, 4 runs (60 to 132 atoms): 783 to 1,949 s each on 32 vCPUs (AMD EPYC, Intel Xeon).", "single points in VASP, in r²SCAN+rVV10, 4 runs (60 to 132 atoms): 1,447 to 2,635 s each on 32 vCPUs (AMD EPYC, Intel Xeon).", "single points in VASP, in rev-vdW-DF2, with spin, 2 runs (81 to 132 atoms): 551 to 1,033 s each on 32 vCPUs (AMD EPYC).", "search over packings with the learned potential PET-MAD-S and D3 (81 atoms): 498 s on 16 vCPUs (Intel Xeon)."]}